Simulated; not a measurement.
{"formula": "La6FeGe2S14", "space_group": "P3", "property": "surface energy and band edges", "of": {"face": "(1 0 -1 1)", "terminations": ["S (out of LaS), with LaS at 0.69 Å beneath it as cut", "La, with 2 S at 0.12 Å, S at 0.42 Å, La (out of LaS) at 0.53 Å and Ge at 1.54 Å beneath it as cut"]}, "method": {"name": "r²SCAN on a slab", "program": "dft"}, "notes": ["The cut isn't flat, but goes round some atoms.", "The cut breaks 14.4 La–S (2.94 to 3.28 Å) and 0.9 Ge–S (2.23 Å) bonds per nm², for the two new faces together.", "The slab's two sides differ, so its energy and stress are their means, and any pair of numbers is in the order of the terminations.", "The slab is bare and stoichiometric. A learned potential (PET-OMat) chose its cut.", "The remaining notes are on the crystal's structure and ground state.", "r²SCAN can choose the wrong magnetic order, or give one to a crystal that really has none."], "caution": "Some of these results are doubtful; see the notes after them.", "values": {"mean_surface_energy_J_per_m2": null, "ionisation_energy_eV": null, "electron_affinity_eV": null}, "structure": {"cell": {"a": 10.355, "c": 5.854}, "sites": [["La", "3d", 0.1264, 0.3551, 0], ["La", "3d", 0.356, 0.2306, 0.4972], ["Fe", "1a", 0, 0, 0.7313], ["Ge", "1b", "1/3", "2/3", 0.585], ["Ge", "1c", "2/3", "1/3", 0.0785], ["S", "1b", "1/3", "2/3", 0.2126], ["S", "1c", "2/3", "1/3", 0.7066], ["S", "3d", 0.0837, 0.2403, 0.4973], ["S", "3d", 0.1075, 0.5853, 0.732], ["S", "3d", 0.2403, 0.1541, 0.9681], ["S", "3d", 0.5207, 0.1079, 0.2267]], "relaxed_in": "r²SCAN", "starting_structure": "a guess, made by putting other elements into another crystal's structure, and relaxing or resizing it with learned potentials", "slab": {"atoms": 115, "thickness_A": 24.5, "surface_cell": {"a": 10.36, "b": 11.86, "gamma": 115.5}}}, "ground_state": {"method": "r²SCAN", "program": "dft", "energy_above_hull_meV_per_atom": 0, "magnetic_order": "ferromagnetic", "kind_of_order_is_decided_in_this_method": false}, "notes_on_the_results": {"notes": ["As cut, the slab has an electric field inside, from a polar cut or from charge that passes between its sides, and it wasn't relaxed. Another termination of this face needn't have one. Such a field tilts a slab's levels, and makes its energy depend on its thickness. So its figures are unreliable, and none is given as a value.", "The remaining notes are on the crystal's structure and ground state.", "The magnetic order is undecided, since the lowest states are too close to rank with confidence.", "A distortion to a lower symmetry strains the crystal by up to 0.5% and shifts atoms by up to 0.04 Å, which is averaged out in the structure that is given.", "Without a U, the gap in r²SCAN of a compound with moments on an open d shell can be several times too narrow."], "on_the_method": {"known_error": "None applies, since it gives no value."}}, "run_times": {"this_property": ["The learned potential PET-OMat, first guess at the structure, which DFT may not use (23 atoms): 8 s on 4 vCPUs (AMD EPYC).", "The learned potential PET-OMat, screening and relaxations of candidate slabs, 5 runs: from 59 s (at most 96 atoms, 1 face) to 5.0 min (at most 96 atoms, 12 faces) on 16 vCPUs, summing to 13 min.", "r²SCAN single point, 25 runs (spin-polarised): from 60 s (46 atoms, 36 k-points) to 41 min (138 atoms, 9 k-points, cell with vacuum) on 16 vCPUs, summing to 3.6 h.", "r²SCAN single point, 7 runs (spin-polarised): from 5.8 min (46 atoms, 240 k-points) to 41 min (138 atoms, 24 k-points, cell with vacuum) on 32 vCPUs (Intel Xeon), summing to 2.8 h.", "r²SCAN relaxation in a fixed cell, 4 runs (spin-polarised, cell with vacuum): from 4.1 min (92 atoms, 6 k-points, 6 steps) to 13 min (92 atoms, 6 k-points, 10 steps) on 16 vCPUs, summing to 33 min.", "r²SCAN relaxation in a fixed cell, 2 runs (138 atoms, 6 k-points, spin-polarised, cell with vacuum): 13 min (6 steps) and 16 min (7 steps) on 32 vCPUs (Intel Xeon).", "r²SCAN relaxation in a fixed cell, unfinished (138 atoms, 12 k-points, spin-polarised, cell with vacuum): 11 h on 32 vCPUs (Intel Xeon).", "r²SCAN single point with band energies, 4 runs (spin-polarised): from 9 s (23 atoms, 12 k-points, bands at 1 k-point) to 23 min (138 atoms, 9 k-points, bands at 14 k-points, cell with vacuum) on 16 vCPUs, summing to 35 min.", "HSE06 single point with band energies (23 atoms, 12 k-points, bands at 4 k-points, spin-polarised): 90 s on 16 vCPUs (AMD EPYC).", "HSE06 single point (46 atoms, 6 k-points, spin-polarised, cell with vacuum): 13 min on 16 vCPUs (Intel Xeon).", "HSE06 single point (92 atoms, 4 k-points, spin-polarised, cell with vacuum): 29 min on 32 vCPUs (Intel Xeon).", "Together these used 571 vCPU-hours.", "These runs were for 8 cuts of its faces together."]}}